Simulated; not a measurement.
{"property": "migration barrier, by several methods", "host": "InP", "host_structure": "zinc-blende", "defect": "interstitial Ca", "charge": 2, "unpaired_electrons": 0, "definition": "The highest point of the lowest path that was found on which the guest can travel without end in at least one direction, counted from the defect's lowest form (a form is a relaxed local minimum), at a fixed charge and spin. As for diffusion in equilibrium, the path needn't pass through that form, though a guest that starts there has to get out of it first. The guest may take a host atom's site while that atom stays beside it (within 3.3 Å for the lowest form, unless the path has a lower one, and about 4.7 Å on the way, or 0.3 Å more in the larger cell). It leaves out the energy to form the defect, and any trapping at others. That path is r²SCAN's, for travel in all three dimensions. Only this charge was tried. It needn't be the stable one at a given Fermi level.", "in_every_method": "The structures are r²SCAN's, in fixed supercells on the host's r²SCAN lattice, and the other methods' values are at those. A method shares the doubts of those that it builds on. There is no zero-point, thermal or spin–orbit term, and the two functionals have no added dispersion term. The values are for supercells with no spin polarisation, and a state with opposite moments on two parts of the defect can be lower. A charged cell has a uniform background, and no correction, which would nearly cancel in a barrier.", "check_against_measurements": "The measured barriers were of guests and vacancies, mostly in silicon, all under 2.1 eV, and none of a halogen. RPA+ and CCSD(T) came no nearer than r²SCAN. The search can miss a lower form or path, which no later method would mend, and a measured barrier can include trapping or be along a harder direction.", "methods": [{"method": "r²SCAN", "program": "dft", "how": "Plane-wave PAW DFT, on the host's r²SCAN lattice, with the supercell fixed and all atoms free. Forms were relaxed from many starts and joined by climbing-image elastic bands, in r²SCAN at 420 eV, in 64 sites with 2×2×2 k-points. The search then went on from its low forms and hops in 216 sites with one mean-value k-point. In all it took 43 relaxations and 10 bands in r²SCAN. r²SCAN's barrier is from single points on the deciding structures, at 520 eV with 2×2×2 k-points. Those runs were made earlier, and aren't among the times below.", "known_error": "It missed 20 measured barriers in covalent semiconductors by 0.11 eV on average (at worst 0.75 too low).", "barrier_eV": 1.35}, {"method": "HSE06", "program": "dft", "how": "r²SCAN's value, plus the change from r²SCAN to HSE06 in self-consistent single points, in 64 sites at 520 eV with 2×2×2 k-points.", "known_error": "It missed 20 measured barriers in covalent semiconductors by 0.14 eV on average (at worst 0.76 too low).", "barrier_eV": 1.38}, {"method": "RPA+ on r²SCAN's orbitals", "program": "dft", "how": "r²SCAN's value, plus the change from r²SCAN to exact exchange with random-phase correlation and a local short-range correction, evaluated once on r²SCAN's orbitals. That is for the whole cell of 64 sites at 500 eV, without the cores' correlation, at the one k-point (½, ½, 0).", "known_error": "It missed 19 measured barriers in covalent semiconductors by 0.11 eV on average (at worst 0.78 too low). Another k-point moved its change by up to 0.24 eV in a test with a small gap, and by 0.03 or less in four others.", "barrier_eV": 1.35, "each_run_with_its_scf": ["21.4 minutes on 32 vCPUs, with 20 GiB", "18.7 minutes on 32 vCPUs, with 20 GiB"]}, {"method": "RPA+ on HSE06's orbitals", "program": "dft", "how": "HSE06's value, plus the change from HSE06 to exact exchange with random-phase correlation and a local short-range correction, evaluated once on HSE06's orbitals. That is for the whole cell of 64 sites at 500 eV, without the cores' correlation, at the one k-point (½, ½, 0).", "known_error": "It missed 20 measured barriers in covalent semiconductors by 0.11 eV on average (at worst 0.77 too low). Other k-points moved its change by up to 0.05 eV in five hops in Si and Ge.", "barrier_eV": 1.35, "each_run_with_its_scf": ["25.1 minutes on 32 vCPUs, with 27 GiB", "25.2 minutes on 32 vCPUs, with 28 GiB"]}, {"method": "CCSD(T) embedded in RPA+", "program": "dft", "how": "The value in RPA+ on HSE06's orbitals, plus the change when coupled cluster with singles, doubles and perturbative triples replaces it for 70 electrons on and around 1 Ca, 4 P and 3 In, in the same cell and at the same k-point. It keeps about 8 to 11 virtual natural orbitals for each occupied one, with an MP2 correction for more. The rest of the crystal stays in RPA+.", "known_error": "It missed 20 measured barriers in covalent semiconductors by 0.11 eV on average (at worst 0.73 too low). A larger region or more virtual orbitals moved it by up to 0.03 eV in five simple closed-shell hops.", "doubts": ["Some of these results are doubtful; see the notes after them."], "barrier_eV": 1.35, "each_run_with_its_scf_and_rpa": ["80.1 minutes on 60 vCPUs, with 55 GiB", "90.5 minutes on 60 vCPUs, with 55 GiB"], "notes_on_the_results": {"doubts": ["The region's orbitals weren't clearly set apart from the rest in both structures, so the two regions may not be alike."]}}], "warnings_in_those_runs": {"correlation_precision": "With these settings, the correlated method runs partly below double precision."}, "structures": {"about": "r²SCAN's places in the smaller cell, in Å, of the atoms near the change, at the minimum and then at the saddle, where like atoms are paired by nearness. The saddle needn't lie beside the minimum, so the arrows needn't show a single hop, and an atom's periodic image may be nearer to the guest than the place that is shown. A star marks CCSD(T)'s region.", "unit_cell_ang": [[5.907, 0.0, 0.0], [0.0, 5.907, 0.0], [0.0, 0.0, 5.907]], "supercell_ang": [[0.0, 0.0, 11.814], [11.814, 0.0, 0.0], [0.0, 11.814, 0.0]], "atoms": ["Ca* 0.00 0.00 0.00 → -0.73 -0.73 -0.72", "P* -1.52 -1.52 1.53 → -1.57 -1.57 1.59", "P* -1.52 1.52 -1.52 → -1.57 1.58 -1.56", "P* 1.52 -1.52 -1.52 → 1.58 -1.57 -1.56", "P* 1.52 1.52 1.52 → 1.40 1.40 1.40", "In* 0.00 0.00 -3.13 → 0.15 0.15 -3.32", "In* 0.00 -3.14 0.01 → 0.15 -3.33 0.16", "In* -3.14 0.00 0.00 → -3.33 0.15 0.16", "In 0.00 3.13 0.00 → -0.03 2.98 -0.03", "In 3.14 0.00 0.00 → 2.98 -0.03 -0.03", "In 0.00 0.00 3.14 → -0.03 -0.03 2.99"]}, "run_times": ["r²SCAN single point, in the DFT code, 2 runs (65 atoms): 23 to 24 s each on 16 vCPUs (AMD EPYC).", "HSE06 single point, in the DFT code, 2 runs (65 atoms): 145 to 150 s each on 16 vCPUs (AMD EPYC).", "RPA+ single point on r²SCAN's orbitals, in the DFT code, 2 runs (65 atoms): 1,125 to 1,288 s each on 32 vCPUs (AMD EPYC).", "RPA+ single point on HSE06's orbitals, in the DFT code, 2 runs (65 atoms): 1,506 to 1,516 s each on 32 vCPUs (AMD EPYC).", "CCSD(T) within RPA+ single point on HSE06's orbitals, in the DFT code, with no result, 2 runs (65 atoms): 2,369 to 2,849 s each on 32 vCPUs (AMD EPYC).", "CCSD(T) within RPA+ single point on HSE06's orbitals, in the DFT code, 2 runs (65 atoms): 4,808 to 5,430 s each on 60 vCPUs (Intel Xeon)."]}